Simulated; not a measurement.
{"formula": "Ca5Pd3", "space_group": "I4/mcm", "property": "orbital make-up of the electronic states", "method": {"name": "r²SCAN, with Löwdin's projections of the states", "program": "our DFT code", "known_error": "In our tests on 61 crystals, our DFT code and VASP agreed within 0.05 eV on a centre and 1 point on a share nine times in ten, but another choice of orbitals often changes a share by 10 to 60% of itself, and typically moves a centre by 0.1 eV, or by 0.3 for an early metal's d and 0.7 for a metal's p."}, "notes": ["Our DFT code projects the states on free atoms' orbitals, made orthogonal by Löwdin's method, and our own script averages over energy, so counts and shares are approximate.", "A shell's centre is the mean energy of the middle 80% of its filled states, over all its element's atoms, and its marks are the means around their 10% and 90% points. Its count includes its share of the bonds, so a formally empty shell has one too.", "Energies are from the Fermi level, and states are counted down to −12 eV. A shell may have gaps between its marks, so its centre is a mean and needn't be a level. Weight in a distant band can pull a mark far out, and the centre too.", "Densities of states are of both spins, and are converged to about 5%, except beside narrow peaks and in dips. Those at the Fermi level are averaged over about 0.1 eV, so beside a steep edge they take in its tail.", "The empty d shell of Ca is projected on for the shares, and not for the counts.", "The d shell of Ca is wide enough to take in part of the neighbours' states, so its weight at the Fermi level can be too high."], "caution": "Some of these results are doubtful; see the notes after them.", "structure": {"cell": {"a": 7.65, "c": 14.286}, "sites": [["Ca", "4c", 0, 0, 0], ["Ca", "16l", 0.1712, 0.6712, 0.1422], ["Pd", "4a", 0, 0, 0.25], ["Pd", "8h", 0.3744, 0.8744, 0]], "relaxed_in": "r²SCAN", "starting_structure": "a guess, made by putting other elements into another crystal's structure, and relaxing or resizing it with learned potentials"}, "values": {"filled_shells": {"Pd 4d": {"electrons_per_atom": 9.7, "centre_eV": -2.88, "lower_mark_eV": -3.6, "upper_mark_eV": -2.3}}, "states_at_the_fermi_level_per_eV_per_atom": 0.5, "mean_states_per_eV_per_atom_in_ranges_from_the_fermi_level": {"−1.5 to 0 eV": 0.38, "−0.3 to 0 eV": 0.46, "0 to 0.3 eV": 0.57, "0 to 1.5 eV": 0.75}, "shares_at_the_fermi_level_percent": {"Ca 3d": 48, "Pd 4d": 7, "the rest": 44}, "states_at_the_fermi_level_per_eV_per_atom_of_its_element": {"Ca 3d": 0.39, "Pd 4d": 0.097}}, "ground_state": {"method": "r²SCAN", "program": "our DFT code", "energy_above_hull_meV_per_atom": 12, "magnetic_order": "none"}, "notes_on_the_results": {"notes": ["Within 1.5 eV of the Fermi level the density of states, per eV and atom and averaged over about 0.1 eV, is highest (1.34) at the upper end of that range. Within 1.5 eV of the Fermi level it is lowest (0.26) at −0.70 eV.", "The rest of the states lies in shells that aren't named, such as most elements' outer s, or in no orbital, as between the atoms. At the Fermi level it is so large that the named shells are a poor description. Most metals' empty p shells aren't projected on, so their neighbours' counts and shares take in part of that weight.", "The remaining notes are on the crystal's structure and ground state.", "Learned potentials relaxed some other structures of this formula and put them higher, and DFT didn't calculate them, so one may still be lower."]}, "run_times": {"this_property": ["Our DFT code, r²SCAN single point with density of states, 2 runs (16 atoms, 6×6×6 k-mesh, 10×10×10 k-mesh for the density of states): 36 to 54 s each on 16 vCPUs.", "Of these, the runs added for the analysis of the shells (methods run: r²SCAN) used 9.6 vCPU-minutes.", "Of these, the runs added for the analysis of the Fermi level (methods run: r²SCAN) used 14 vCPU-minutes.", "A calculation may also rest on runs that weren't added for it."]}}